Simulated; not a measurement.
{"material": "P6₃/mmc MoS₂(0001) on Pna2₁ MgSiN₂(010)", "family": "junctions of semiconductors and insulators", "design": {"substrate": "MgSiN2", "film": "MoS2", "fit": 1}, "method": "One abrupt interface between two stoichiometric slabs in vacuum, at 0 K, with the film strained to the substrate. Indices are on the axes of each space group's standard setting. Each crystal was relaxed beforehand in r²SCAN+rVV10 in VASP. The learned potential PET-MAD ranked its faces and endings, and with D3 chose the arrangement, and but for magnetic metals and some other magnets set the film's thinning and inner displacements and each slab's far face, which DFT holds as they are. r²SCAN+rVV10 in our DFT code (PAW, 480 eV, dipole correction) relaxed up to 6 Å on each side of the interface, and the same atoms of each slab alone, for up to three pairs of endings. The values are those of the pair with the highest work of separation less the cost of its two cuts, which is the potential's less what the bare slabs gain in DFT. Band edges are those of the unstrained bulk crystals in HSE06, plus any spin–orbit shift from r²SCAN in VASP, lined up by the atoms' potentials in each slab's middle, and followed to the interface along any field there.", "check_against_measurements": {"summary": "The valence offsets were compared with published measurements on 103 pairs, whatever face was measured, and the conduction offsets on 40, many of them derived from measured gaps. They were 0.91 and 0.93 eV off (root mean square). Half of the valence offsets were within 0.38 eV, but 19 missed by over 1 eV, and the worst by 3.9 eV. Sorted afterwards, those with a face that is said to be made neutral by a partly filled plane, or with a warning of a field, did no better than predicting no change, and those with a gap of over 6 eV were about 1.2 eV off. The work and the dipole are unchecked. About a fifth of the library was added after this comparison: most of its magnets, ordered alloys and semimetals, every crystal of over 24 atoms, and those with Pr, Nd or a noble gas.", "properties": {"valence offset": {"bar": "missed, with a mean error in a change of 0.92 eV, against a bar of 0.35 and 1.76 for predicting no change", "least_change_taken_as_resolved": "0.95 eV"}, "conduction offset": {"bar": "missed, with a mean error in a change of 0.70 eV, against a bar of 0.35 and 1.42 for predicting no change", "least_change_taken_as_resolved": "0.95 eV"}}}, "warnings": ["Nothing tests how far the two crystals would react in time, or whether this interface could be grown. Other faces, endings or oxygen contents can give very different values."], "substrate": {"formula": "MgSiN2", "space_group": "Pna2_1", "lattice_lengths_A": [5.261, 6.445, 4.974], "face": "(010)", "cells_in_the_ending": 1, "outer_planes_before_relaxing": "MgSiN, N at 0.4 Å, MgSiN at 1.7 Å, N at 2.0 Å", "on_the_relaxed_bare_face": "each element's outermost atom lies at a depth of 0.0 Å for N, 0.2 Å for Mg and 0.5 Å for Si", "hse06_gap_eV": 5.59, "r2scan_rvv10_gap_without_spin_orbit_coupling_eV": 4.77, "spin_orbit_coupling_included": false, "bare_ionisation_energy_eV": 6.52, "bare_electron_affinity_eV": 0.94}, "film": {"formula": "MoS2", "space_group": "P6_3/mmc", "lattice_lengths_A": [3.175, 3.175, 12.402], "face": "(0001)", "cells_in_the_ending": 1, "outer_planes_before_relaxing": "S, Mo at 1.6 Å", "on_the_relaxed_bare_face": "each element's outermost atom lies at a depth of 0.0 Å for S and 1.6 Å for Mo", "note": "The lattice lengths are the unstrained crystal's, and the bare levels the strained film's.", "hse06_gap_eV": 1.45, "r2scan_rvv10_gap_without_spin_orbit_coupling_eV": 1.01, "spin_orbit_coupling_included": true, "bare_ionisation_energy_eV": 5.71, "bare_electron_affinity_eV": 4.27}, "fit": "6 cells of MoS₂(0001) on 2 of MgSiN₂(010), with [1-100] along [100], in 52.3 Å² and 168 atoms; the film is strained by +4.5% and −4.3% in the plane and +0.5% along its normal", "values": {"valence_offset_eV": 0.79, "conduction_offset_eV": -3.35, "work_of_separation_J_per_m2": 0.38, "shortest_distance_across_A": 2.86, "interface_dipole_eV": -0.02, "alignment": "straddling (type I), with the lower conduction edge in MoS₂ and the higher valence edge in MoS₂"}, "standard_errors": {}, "definitions": {"valence_offset_eV": "The film's valence edge less the substrate's.", "conduction_offset_eV": "The film's conduction edge less the substrate's.", "work_of_separation_J_per_m2": "The energy to part the interface into two relaxed slabs, with the film still strained.", "shortest_distance_across_A": "The shortest distance between an atom of the substrate and one of the film.", "interface_dipole_eV": "How far joining raises the film's levels against the substrate's, from where a common vacuum level puts them."}, "search": ["the learned potential PET-MAD, with D3's dispersion, relaxed 32 placings of 2 pairs of endings, and has a work of separation of 0.44 J/m² for this one", "MgSiN₂ ends, before relaxing and in one cell of its face, in MgSiN, N at 0.4 Å, MgSiN at 1.7 Å, N at 2.0 Å", "MoS₂ ends, before relaxing and in one cell of its face, in S, Mo at 1.6 Å"], "other_endings": ["in the same DFT with MgSiN₂ ending in another arrangement of the same planes, which ranks 0.17 J/m² behind: valence offset +0.78 eV, conduction offset −3.36 eV, dipole +0.00 eV and work of separation 0.39 J/m², with a bare ionisation energy of 6.50 eV for MgSiN₂ and S–Mg nearest across (its joined cell's furthest atom, of Si, moved 0.41 Å)"], "bonding": "shortest distance across 2.86 Å (S–Mg, the film's atom first); contacts within 1.17 times their covalent radii and 0.7 Å of both atoms' shortest: S–Mg 1.9 per nm² at 2.86 Å", "structure": {"cell_A": [[0.0, 5.261, 0.0], [-9.948, 0.0, 0.0], [0.0, 0.0, 56.0]], "symbols": "N Si Mg N N Mg Si N N Si Mg N N Mg Si N N Si Mg N N Mg Si N N Si Mg N N Mg Si N N Si Mg N N Mg Si N N Si Mg N N Mg Si N N Si Mg N N Mg Si N N Si Mg N N Mg Si N N Si Mg N N Mg Si N N Si Mg N N Mg Si N N Si Mg N N Mg Si N N Si Mg N N Mg Si N S Mo S S Mo S S Mo S S Mo S S Mo S S Mo S S Mo S S Mo S S Mo S S Mo S S Mo S S Mo S S Mo S S Mo S S Mo S S Mo S S Mo S S Mo S S Mo S S Mo S S Mo S S Mo S S Mo S S Mo S", "substrate_atoms": 96, "positions_from_the_learned_potential_A": [[-2.08, 2.1, 6.78], [-2.63, 0.65, 7.28], [-0.06, 2.17, 6.94], [-4.25, 0.27, 7.18], [-1.77, 4.99, 8.41], [-2.5, 3.12, 8.52], [-0.04, 4.89, 8.58], [-4.6, 3.2, 8.76], [-4.59, 0.57, 10.0], [-0.07, 2.27, 10.18], [-2.48, 0.45, 10.24], [-1.79, 2.39, 10.37], [-4.28, 2.89, 11.6], [-0.0, 4.82, 11.78], [-2.55, 3.0, 11.8], [-2.1, 4.69, 11.99], [-2.1, 2.06, 13.21], [-2.55, 0.37, 13.4], [-0.0, 2.19, 13.42], [-4.28, 0.26, 13.6], [-1.79, 5.0, 14.83], [-2.49, 3.07, 15.01], [-0.06, 4.89, 15.02], [-4.59, 3.2, 15.22], [-4.59, 0.57, 16.43], [-0.06, 2.26, 16.63], [-2.49, 0.44, 16.64], [-1.79, 2.37, 16.82], [-4.28, 2.89, 18.05], [-0.0, 4.82, 18.23], [-2.55, 3.0, 18.24], [-2.1, 4.69, 18.44], [-2.1, 2.06, 19.66], [-2.55, 0.37, 19.86], [-0.0, 2.18, 19.87], [-4.28, 0.26, 20.05], [-1.79, 5.01, 21.27], [-2.49, 3.08, 21.41], [-0.06, 4.89, 21.48], [-4.6, 3.21, 21.64], [-4.59, 0.58, 22.91], [-0.05, 2.25, 23.07], [-2.48, 0.48, 23.14], [-1.78, 2.35, 23.22], [-4.24, 2.97, 24.44], [-9.89, 4.84, 24.81], [-2.6, 3.3, 24.35], [-1.98, 4.73, 24.83], [-7.05, 2.1, 6.78], [-7.6, 0.65, 7.28], [-5.03, 2.17, 6.94], [-9.23, 0.27, 7.18], [-6.75, 4.99, 8.41], [-7.47, 3.12, 8.52], [-5.02, 4.89, 8.58], [-9.57, 3.2, 8.76], [-9.57, 0.57, 10.0], [-5.04, 2.27, 10.18], [-7.46, 0.45, 10.24], [-6.77, 2.39, 10.37], [-9.25, 2.89, 11.6], [-4.98, 4.82, 11.78], [-7.53, 3.0, 11.8], [-7.08, 4.69, 11.99], [-7.08, 2.06, 13.21], [-7.53, 0.37, 13.4], [-4.98, 2.19, 13.42], [-9.25, 0.26, 13.6], [-6.77, 5.0, 14.83], [-7.46, 3.07, 15.01], [-5.04, 4.89, 15.02], [-9.57, 3.2, 15.22], [-9.57, 0.57, 16.43], [-5.04, 2.26, 16.63], [-7.46, 0.44, 16.64], [-6.77, 2.37, 16.82], [-9.25, 2.89, 18.05], [-4.98, 4.82, 18.23], [-7.53, 3.0, 18.24], [-7.08, 4.69, 18.44], [-7.08, 2.06, 19.66], [-7.53, 0.37, 19.85], [-4.98, 2.19, 19.87], [-9.25, 0.25, 20.04], [-6.76, 5.02, 21.27], [-7.45, 3.09, 21.41], [-5.04, 4.9, 21.49], [-9.56, 3.21, 21.65], [-9.57, 0.58, 22.88], [-5.01, 2.27, 23.07], [-7.49, 0.49, 23.1], [-6.74, 2.36, 23.25], [-9.24, 2.87, 24.47], [-5.11, 4.83, 24.78], [-7.63, 3.25, 24.37], [-7.15, 4.74, 24.81], [-4.28, 4.29, 49.22], [-2.62, 5.14, 47.66], [-4.28, 4.29, 46.1], [-2.62, 5.08, 43.06], [-4.28, 4.23, 41.5], [-2.62, 5.08, 39.95], [-4.28, 4.23, 36.83], [-2.62, 5.08, 35.27], [-4.28, 4.23, 33.71], [-2.6, 5.04, 30.73], [-4.27, 4.19, 29.19], [-2.66, 5.06, 27.63], [-7.59, 4.29, 49.22], [-5.94, 5.14, 47.66], [-7.59, 4.29, 46.1], [-5.94, 5.08, 43.06], [-7.59, 4.23, 41.5], [-5.94, 5.08, 39.95], [-7.59, 4.23, 36.83], [-5.94, 5.08, 35.27], [-7.59, 4.23, 33.71], [-5.97, 5.04, 30.69], [-7.59, 4.19, 29.07], [-5.87, 5.05, 27.59], [-5.94, 1.66, 49.22], [-4.28, 2.51, 47.66], [-5.94, 1.66, 46.1], [-4.28, 2.45, 43.06], [-5.94, 1.6, 41.5], [-4.28, 2.45, 39.95], [-5.94, 1.6, 36.83], [-4.28, 2.45, 35.27], [-5.94, 1.6, 33.71], [-4.3, 2.4, 30.73], [-5.93, 1.57, 29.13], [-4.27, 2.42, 27.62], [-0.96, 4.29, 49.22], [-9.25, 5.14, 47.66], [-0.96, 4.29, 46.1], [-9.25, 5.08, 43.06], [-0.96, 4.23, 41.5], [-9.25, 5.08, 39.95], [-0.96, 4.23, 36.83], [-9.25, 5.08, 35.27], [-0.96, 4.23, 33.71], [-9.24, 5.05, 30.64], [-0.98, 4.19, 29.12], [-9.29, 5.04, 27.54], [-9.25, 1.66, 49.22], [-7.59, 2.51, 47.66], [-9.25, 1.66, 46.1], [-7.59, 2.45, 43.06], [-9.25, 1.6, 41.5], [-7.59, 2.45, 39.95], [-9.25, 1.6, 36.83], [-7.59, 2.45, 35.27], [-9.25, 1.6, 33.71], [-7.61, 2.43, 30.65], [-9.26, 1.57, 29.08], [-7.57, 2.4, 27.54], [-2.62, 1.66, 49.22], [-0.96, 2.51, 47.66], [-2.62, 1.66, 46.1], [-0.96, 2.45, 43.06], [-2.62, 1.6, 41.5], [-0.96, 2.45, 39.95], [-2.62, 1.6, 36.83], [-0.96, 2.45, 35.27], [-2.62, 1.6, 33.71], [-0.94, 2.42, 30.69], [-2.63, 1.56, 29.18], [-1.01, 2.41, 27.57]], "relaxed_positions_A": [[-2.08, 2.1, 6.78], [-2.63, 0.65, 7.28], [-0.06, 2.17, 6.94], [-4.25, 0.27, 7.18], [-1.77, 4.99, 8.41], [-2.5, 3.12, 8.52], [-0.04, 4.89, 8.58], [-4.6, 3.2, 8.76], [-4.59, 0.57, 10.0], [-0.07, 2.27, 10.18], [-2.48, 0.45, 10.24], [-1.79, 2.39, 10.37], [-4.28, 2.89, 11.6], [-0.0, 4.82, 11.78], [-2.55, 3.0, 11.8], [-2.1, 4.69, 11.99], [-2.1, 2.06, 13.21], [-2.55, 0.37, 13.4], [-0.0, 2.19, 13.42], [-4.28, 0.26, 13.6], [-1.79, 5.0, 14.83], [-2.49, 3.07, 15.01], [-0.06, 4.89, 15.02], [-4.59, 3.2, 15.22], [-4.59, 0.57, 16.43], [-0.06, 2.26, 16.63], [-2.49, 0.44, 16.64], [-1.79, 2.37, 16.82], [-4.28, 2.89, 18.05], [-0.0, 4.82, 18.23], [-2.55, 3.0, 18.24], [-2.1, 4.69, 18.44], [-2.1, 2.06, 19.66], [-2.55, 0.37, 19.86], [-0.0, 2.18, 19.87], [-4.28, 0.26, 20.05], [-1.8, 5.01, 21.28], [-2.49, 3.08, 21.41], [-0.07, 4.89, 21.48], [-4.6, 3.2, 21.65], [-4.59, 0.57, 22.91], [-0.05, 2.25, 23.08], [-2.49, 0.47, 23.14], [-1.78, 2.35, 23.24], [-4.25, 2.95, 24.46], [-9.92, 4.83, 24.78], [-2.62, 3.29, 24.37], [-2.01, 4.73, 24.84], [-7.05, 2.1, 6.78], [-7.6, 0.65, 7.28], [-5.03, 2.17, 6.94], [-9.23, 0.27, 7.18], [-6.75, 4.99, 8.41], [-7.47, 3.12, 8.52], [-5.02, 4.89, 8.58], [-9.57, 3.2, 8.76], [-9.57, 0.57, 10.0], [-5.04, 2.27, 10.18], [-7.46, 0.45, 10.24], [-6.77, 2.39, 10.37], [-9.25, 2.89, 11.6], [-4.98, 4.82, 11.78], [-7.53, 3.0, 11.8], [-7.08, 4.69, 11.99], [-7.08, 2.06, 13.21], [-7.53, 0.37, 13.4], [-4.98, 2.19, 13.42], [-9.25, 0.26, 13.6], [-6.77, 5.0, 14.83], [-7.46, 3.07, 15.01], [-5.04, 4.89, 15.02], [-9.57, 3.2, 15.22], [-9.57, 0.57, 16.43], [-5.04, 2.26, 16.63], [-7.46, 0.44, 16.64], [-6.77, 2.37, 16.82], [-9.25, 2.89, 18.05], [-4.98, 4.82, 18.23], [-7.53, 3.0, 18.24], [-7.08, 4.69, 18.44], [-7.08, 2.06, 19.66], [-7.53, 0.37, 19.86], [-4.98, 2.19, 19.87], [-9.25, 0.25, 20.05], [-6.77, 5.02, 21.28], [-7.45, 3.08, 21.42], [-5.04, 4.9, 21.49], [-9.56, 3.2, 21.66], [-9.57, 0.57, 22.89], [-5.01, 2.26, 23.08], [-7.49, 0.48, 23.11], [-6.75, 2.35, 23.26], [-9.25, 2.87, 24.49], [-5.09, 4.82, 24.75], [-7.63, 3.25, 24.38], [-7.13, 4.74, 24.83], [-4.27, 4.33, 49.32], [-2.62, 5.18, 47.76], [-4.27, 4.33, 46.2], [-2.61, 5.13, 43.16], [-4.27, 4.28, 41.6], [-2.61, 5.13, 40.05], [-4.27, 4.27, 36.93], [-2.61, 5.12, 35.37], [-4.27, 4.27, 33.81], [-2.59, 5.04, 30.76], [-4.26, 4.2, 29.22], [-2.64, 5.07, 27.66], [-7.59, 4.33, 49.32], [-5.93, 5.18, 47.76], [-7.59, 4.33, 46.2], [-5.93, 5.13, 43.16], [-7.59, 4.28, 41.6], [-5.93, 5.13, 40.05], [-7.59, 4.27, 36.93], [-5.93, 5.12, 35.37], [-7.59, 4.27, 33.81], [-5.96, 5.05, 30.72], [-7.58, 4.2, 29.11], [-5.87, 5.05, 27.62], [-5.93, 1.7, 49.32], [-4.27, 2.55, 47.76], [-5.93, 1.7, 46.2], [-4.27, 2.5, 43.16], [-5.93, 1.65, 41.6], [-4.27, 2.5, 40.05], [-5.93, 1.64, 36.93], [-4.27, 2.49, 35.37], [-5.93, 1.64, 33.81], [-4.28, 2.41, 30.76], [-5.93, 1.58, 29.17], [-4.25, 2.43, 27.66], [-0.96, 4.33, 49.32], [-9.25, 5.18, 47.76], [-0.96, 4.33, 46.2], [-9.25, 5.13, 43.16], [-0.96, 4.28, 41.6], [-9.25, 5.13, 40.05], [-0.96, 4.27, 36.93], [-9.25, 5.12, 35.37], [-0.96, 4.27, 33.81], [-9.23, 5.06, 30.67], [-0.97, 4.2, 29.16], [-9.27, 5.05, 27.56], [-9.25, 1.7, 49.32], [-7.59, 2.55, 47.76], [-9.25, 1.7, 46.2], [-7.59, 2.5, 43.16], [-9.25, 1.65, 41.6], [-7.59, 2.5, 40.05], [-9.25, 1.64, 36.93], [-7.59, 2.49, 35.37], [-9.25, 1.64, 33.81], [-7.61, 2.43, 30.68], [-9.25, 1.58, 29.11], [-7.56, 2.41, 27.57], [-2.61, 1.7, 49.32], [-0.96, 2.55, 47.76], [-2.62, 1.7, 46.2], [-0.96, 2.5, 43.16], [-2.61, 1.65, 41.6], [-0.96, 2.5, 40.05], [-2.61, 1.64, 36.93], [-0.96, 2.49, 35.37], [-2.61, 1.64, 33.81], [-0.92, 2.42, 30.71], [-2.62, 1.57, 29.21], [-1.0, 2.42, 27.6]], "largest_force_eV_per_A": 0.037}, "run_times": ["structure search with the learned potential PET-MAD and D3 (168 atoms): 290 s on 16 vCPUs (AMD EPYC).", "r²SCAN+rVV10 potentials and edges of a bulk crystal in our DFT code, 2 runs (6 to 16 atoms): 5 to 6 s each on 16 vCPUs (AMD EPYC, Intel Xeon).", "HSE06 band edges of a bulk crystal in our DFT code, 2 runs (6 to 16 atoms): 6 to 16 s each on 16 vCPUs (AMD EPYC).", "r²SCAN+rVV10 relaxation of a slab in our DFT code, 5 runs (72 to 168 atoms): 32 to 639 s each on 16 vCPUs (AMD EPYC, Intel Xeon).", "r²SCAN+rVV10 single point of a slab in our DFT code, 5 runs (72 to 168 atoms): 18 to 270 s each on 16 vCPUs (AMD EPYC, Intel Xeon)."]}